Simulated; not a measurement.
{"formula": "La2GeRuO8", "space_group": "C2", "property": "orbital make-up of the electronic states", "method": {"name": "r²SCAN, with Löwdin's projections of the states", "program": "our DFT code", "known_error": "In our tests on 61 crystals, our DFT code and VASP agreed within 0.05 eV on a centre and 1 point on a share nine times in ten, but another choice of orbitals often changes a share by 10 to 60% of itself, and typically moves a centre by 0.1 eV, or by 0.3 for an early metal's d and 0.7 for a metal's p."}, "notes": ["Our DFT code projects the states on free atoms' orbitals, made orthogonal by Löwdin's method, and our own script averages over energy, so counts and shares are approximate.", "A shell's centre is the mean energy of the middle 80% of its filled states, over all its element's atoms, and its marks are the means around their 10% and 90% points. Its count includes its share of the bonds, so a formally empty shell has one too.", "What a shell has below the lowest energy that is counted, as in the 2s bands of N, O and F, is left out, so its count can be short.", "Energies are from the valence-band top, and states are counted down to −12 eV, or −17 for Ge 4s. A shell may have gaps between its marks, so its centre is a mean and needn't be a level. Weight in a distant band can pull a mark far out, and the centre too.", "The shares of the highest filled and the lowest empty state are means over any states that are degenerate with them. Those within 0.3 eV can differ, since a flatter band nearby can outweigh that state.", "The rest of the states lies in shells that aren't named, such as most elements' outer s, or in no orbital, as between the atoms. Most metals' empty p shells aren't projected on, so their neighbours' counts and shares take in part of that weight.", "The d shell of La is wide enough to take in part of the neighbours' states, so its weight in the filled states can be too high.", "The f shell of La is empty in the free atom, so its count is mixed in from other states, and its weight in the filled states depends much on the projection.", "The remaining notes are on the crystal's structure and ground state.", "r²SCAN can choose the wrong magnetic order, or give one to a crystal that really has none."], "caution": "The crystal's structure or ground state is in some doubt; see the notes after the results.", "structure": {"cell": {"a": 7.178, "b": 11.668, "c": 5.023, "beta": 130.2}, "sites": [["La", "2a", 0, 0, 0], ["La", "2b", 0, 0.2664, 0.5], ["Ge", "2a", 0, 0.5164, 0], ["Ru", "2b", 0, 0.7232, 0.5], ["O", "4c", 0.1292, 0.8288, 0.3973], ["O", "4c", 0.1495, 0.4295, 0.9036], ["O", "4c", 0.2043, 0.5989, 0.3915], ["O", "4c", 0.2347, 0.175, 0.0744]], "relaxed_in": "r²SCAN", "starting_structure": "a guess, made by putting other elements into another crystal's structure, and relaxing or resizing it with learned potentials"}, "values": {"filled_shells": {"La 5d": {"electrons_per_atom": 1.1, "centre_eV": -3.53, "lower_mark_eV": -6.2, "upper_mark_eV": -1.5}, "La 4f": {"electrons_per_atom": 0.2, "centre_eV": -2.54, "lower_mark_eV": -5.2, "upper_mark_eV": -1.0}, "Ge 4s": {"electrons_per_atom": 0.6, "centre_eV": -7.12, "lower_mark_eV": -8.8, "upper_mark_eV": -5.8}, "Ge 4p": {"electrons_per_atom": 0.9, "centre_eV": -4.17, "lower_mark_eV": -5.5, "upper_mark_eV": -2.9}, "Ru 4d": {"electrons_per_atom": 5.4, "centre_eV": -5.29, "lower_mark_eV": -6.5, "upper_mark_eV": -0.8}, "O 2p": {"electrons_per_atom": 4.8, "centre_eV": -2.99, "lower_mark_eV": -5.9, "upper_mark_eV": -1.2}}, "shares_within_0.3_eV_of_the_valence_band_top_percent": {"O 2p": 55, "Ru 4d": 37, "La 5d": 4, "La 4f": 1, "the rest": 2}, "shares_within_0.3_eV_of_the_conduction_band_bottom_percent": {"Ru 4d": 49, "O 2p": 41, "La 5d": 4, "La 4f": 2, "the rest": 3}, "shares_of_the_highest_filled_state_percent": {"O 2p": 58, "Ru 4d": 36, "La 5d": 2, "La 4f": 1, "the rest": 2}, "shares_of_the_lowest_empty_state_percent": {"Ru 4d": 56, "O 2p": 35, "La 5d": 6, "La 4f": 1, "the rest": 2}}, "ground_state": {"method": "r²SCAN", "program": "our DFT code", "energy_above_hull_meV_per_atom": 20, "magnetic_order": "antiferromagnetic"}, "notes_on_the_results": {"notes": ["The remaining notes are on the crystal's structure and ground state.", "Without a U, the gap in r²SCAN of a compound with moments on an open d shell can be several times too narrow.", "The ground state leaves out spin–orbit coupling, which is strong on Ru, and can change or remove the moments, and with them the order and any gap."]}, "run_times": {"this_property": ["Our DFT code, r²SCAN single point with density of states (24 atoms, 100 k-points, 648-point k-mesh for the density of states, spin-polarised): 2.3 min on 16 vCPUs (AMD EPYC)."]}}